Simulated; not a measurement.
{"material": "P4/mmm CoPt(001) on Fm-3m PbS(100)", "family": "metals on semiconductors and insulators", "design": {"substrate": "PbS", "film": "CoPt", "fit": 1}, "method": "One abrupt interface between two stoichiometric slabs in vacuum, at 0 K, with the film strained to the substrate. Indices are on the axes of each space group's standard setting. Each crystal was relaxed beforehand in r²SCAN+rVV10 in VASP. The learned potential PET-MAD ranked its faces and endings, and with D3 chose the arrangement, and but for magnetic metals and some other magnets set the film's thinning and inner displacements and each slab's far face, which DFT holds as they are. r²SCAN+rVV10 in our DFT code (PAW, 480 eV, dipole correction) relaxed up to 6 Å on each side of the interface, and the same atoms of each slab alone, for up to three pairs of endings. The values are those of the pair with the highest work of separation less the cost of its two cuts, which is the potential's less what the bare slabs gain in DFT. Band edges are those of the unstrained bulk crystals in HSE06, plus any spin–orbit shift, lined up by the atoms' potentials in each slab's middle, and followed to the interface along any field there. The spin–orbit shifts of PbS are HSE06's own, on that build. They're how far the whole zone's edges move, against the mean potential, when the coupling is turned on.", "check_against_measurements": {"summary": "The barriers were compared with published measurements on 249 pairs, whatever face was measured and with a pair's two barriers related by its measured gap, and were 0.45 eV off for electrons and 0.53 for holes (root mean square), with the largest misses on wide gaps. Their differences between two substrates under one metal beat predicting none, though for electrons only narrowly without the gaps of over 5 eV, but those between two metals on one substrate didn't: they were 0.44 eV off against 0.38, though 70% of those measured at 0.2 eV or more had the right sign. The works were compared with those of 62 pairs, mostly from liquid drops on ceramics or glass and then raised by 28% (the median by which the solid metals' calculated surface energies exceed their liquids' measured surface tensions), and were 0.76 J/m² too high on average, most of all on nitrides, SiC and diamond, and their differences were worse than predicting none (1.04 against 0.54 J/m²). The dipole is unchecked. Where two metals' barriers were calculated to differ by 0.65 eV or more, the measured difference was typically a third of that, so a ranking of metals is the calculation's, and may not hold in real contacts. The 25 electron barriers that were calculated at 0.6 eV or less, with 1.5 eV or more for holes, were 0.5 eV too low on average. About a fifth of the library was added after this comparison: most of its magnets, ordered alloys and semimetals, every crystal of over 24 atoms, and those with Pr, Nd or a noble gas. Eleven electron barriers with those metals, seven of them Cr's, were then 0.77 eV off, or 0.43 without Cr on BN, which was 2.2 eV too low. Three more were stopped unfinished.", "properties": {"electron barrier": {"bar": "missed, with an error in a change of substrate of 0.63 eV, against a bar of 0.40 and 1.31 for predicting no change", "least_change_taken_as_resolved": "0.65 eV"}, "hole barrier": {"bar": "missed, with an error in a change of substrate of 0.80 eV, against a bar of 0.40 and 1.71 for predicting no change", "least_change_taken_as_resolved": "0.8 eV"}}, "failed": {"a barrier's change between two metals on one substrate": "an error of 0.44 eV, against a bar of 0.40 and 0.38 for predicting no change", "work of separation": "an error in a change of 1.04 J/m², against a bar of 0.45 and 0.54 for predicting no change"}}, "known_limit": "Against measurements of liquid metals on crystals with a gap, this method's works of separation did worse than predicting no change. They are those of ideal, clean faces, and can be many times the measured ones, above all on diamond, SiC and nitrides. Our DFT code often warns that a k-mesh, which is shifted off Γ, lacks the crystal's symmetry. For 107 bulk crystals with that warning, the HSE06 gaps were within 0.1 eV of VASP's. Its effect on the slabs is untested.", "warnings": ["Nothing tests how far the two crystals would react in time, or whether this interface could be grown. Other faces, endings or oxygen contents can give very different values."], "caution": "Some of these results are doubtful; see the notes after them.", "substrate": {"formula": "PbS", "space_group": "Fm-3m", "lattice_lengths_A": [5.944, 5.944, 5.944], "face": "(100)", "cells_in_the_ending": 1, "outer_planes_before_relaxing": "PbS, PbS at 3.0 Å", "on_the_relaxed_bare_face": "each element's outermost atom lies at a depth of 0.0 Å for Pb and 0.0 Å for S", "hse06_gap_eV": 0.3, "r2scan_rvv10_gap_without_spin_orbit_coupling_eV": 0.59, "spin_orbit_coupling_included": true, "bare_ionisation_energy_eV": 4.4, "bare_electron_affinity_eV": 4.1}, "film": {"formula": "CoPt", "space_group": "P4/mmm", "lattice_lengths_A": [2.672, 2.672, 3.711], "face": "(001)", "cells_in_the_ending": 1, "outer_planes_before_relaxing": "Co, Pt at 1.9 Å", "on_the_relaxed_bare_face": "each element's outermost atom lies at a depth of 0.0 Å for Co and 1.8 Å for Pt", "note": "The lattice lengths are the unstrained crystal's, and the bare levels the strained film's.", "bare_work_function_eV": 4.52}, "fit": "5 cells of CoPt(001) on 2 of PbS(100), with [2-10] along [001], in 35.3 Å² and 72 atoms; the film is strained by −0.5% and −0.5% in the plane and +0.5% along its normal", "values": {"electron_barrier_eV": null, "hole_barrier_eV": null, "work_of_separation_J_per_m2": 1.94, "shortest_distance_across_A": 2.21, "interface_dipole_eV": null}, "standard_errors": {"electron_barrier_eV": null, "hole_barrier_eV": null, "interface_dipole_eV": null}, "definitions": {"electron_barrier_eV": "The substrate's conduction edge less the Fermi level.", "hole_barrier_eV": "The Fermi level less the substrate's valence edge.", "work_of_separation_J_per_m2": "The energy to part the interface into two relaxed slabs, with the film still strained.", "shortest_distance_across_A": "The shortest distance between an atom of the substrate and one of the film.", "interface_dipole_eV": "How far joining raises the film's levels against the substrate's, from where a common vacuum level puts them.", "standard_errors": "Rough allowances for tied endings, a field in a slab, charge in r²SCAN's bands or a semimetal's gap on the k-mesh. They aren't statistical, and leave out the method's own error."}, "search": ["the learned potential PET-MAD, with D3's dispersion, relaxed 32 placings of 2 pairs of endings, and has a work of separation of 2.93 J/m² for this one", "PbS ends, before relaxing and in one cell of its face, in PbS, PbS at 3.0 Å", "CoPt ends, before relaxing and in one cell of its face, in Co, Pt at 1.9 Å", "the potential has no spin, and was given Ni in place of Co", "in the search, ferromagnetic CoPt kept its bulk's structure throughout"], "other_endings": null, "bonding": "shortest distance across 2.21 Å (Co–S, the film's atom first); contacts within 1.17 times their covalent radii and 0.7 Å of both atoms' shortest: Co–S 22.6 per nm² at 2.21–2.56 Å, Co–Pb 11.3 per nm² at 2.72–2.78 Å", "structure": {"cell_A": [[4.203, 4.203, 0.0], [-4.203, 4.203, 0.0], [0.0, 0.0, 50.4]], "symbols": "Pb S Pb S Pb S Pb S Pb S Pb S Pb S Pb S Pb S Pb S Pb S Pb S Pb S Pb S Pb S Pb S Pt Co Pt Co Pt Co Pt Co Pt Co Pt Co Pt Co Pt Co Pt Co Pt Co Pt Co Pt Co Pt Co Pt Co Pt Co Pt Co Pt Co Pt Co Pt Co Pt Co", "substrate_atoms": 32, "positions_from_the_learned_potential_A": [[-2.1, 6.31, 7.28], [0.01, 0.01, 7.32], [-4.2, 4.2, 10.1], [-2.1, 6.3, 10.05], [2.1, 2.1, 13.21], [0.0, 0.0, 13.21], [0.0, 0.0, 16.18], [2.1, 2.1, 16.18], [2.1, 2.1, 19.15], [0.0, 0.0, 19.15], [0.0, 0.0, 22.12], [-2.1, 6.3, 22.12], [-2.08, 6.17, 25.0], [-0.0, 0.06, 24.96], [0.64, 6.89, 27.99], [-2.16, 5.18, 28.83], [-2.1, 2.1, 7.28], [0.01, 4.21, 7.32], [0.0, 4.2, 10.1], [-2.1, 2.1, 10.05], [-2.1, 2.1, 13.21], [0.0, 4.2, 13.21], [-0.0, 4.2, 16.18], [-2.1, 2.1, 16.18], [2.1, 6.3, 19.15], [-0.0, 4.2, 19.15], [-0.0, 4.2, 22.12], [-2.1, 2.1, 22.12], [-1.99, 2.09, 25.02], [-0.07, 4.2, 25.01], [1.67, 3.8, 27.83], [-0.76, 1.88, 28.89], [-2.37, 5.21, 43.12], [1.0, 2.68, 41.26], [-2.37, 5.21, 39.39], [1.0, 2.68, 37.53], [-2.37, 5.21, 35.66], [1.0, 2.68, 33.79], [-2.37, 5.21, 31.93], [1.0, 2.68, 30.06], [0.15, 4.36, 43.12], [-0.69, 6.05, 41.26], [0.15, 4.36, 39.39], [-0.69, 6.05, 37.53], [0.15, 4.36, 35.66], [-0.69, 6.05, 33.79], [0.15, 4.36, 31.93], [-0.69, 6.05, 30.06], [1.0, 6.89, 43.12], [0.15, 0.16, 41.26], [1.0, 6.89, 39.39], [0.15, 0.16, 37.53], [1.0, 6.89, 35.66], [0.15, 0.16, 33.79], [1.0, 6.89, 31.93], [0.15, 0.16, 30.06], [-0.69, 1.84, 43.12], [-1.53, 3.52, 41.26], [-0.69, 1.84, 39.39], [-1.53, 3.52, 37.53], [-0.69, 1.84, 35.66], [-1.53, 3.52, 33.79], [-0.69, 1.84, 31.93], [-1.53, 3.52, 30.06], [2.68, 3.52, 43.12], [1.84, 5.21, 41.26], [2.68, 3.52, 39.39], [1.84, 5.21, 37.53], [2.68, 3.52, 35.66], [1.84, 5.21, 33.79], [2.68, 3.52, 31.93], [1.84, 5.21, 30.06]], "relaxed_positions_A": [[-2.1, 6.31, 7.28], [0.01, 0.01, 7.32], [-4.2, 4.2, 10.1], [-2.1, 6.3, 10.05], [2.1, 2.1, 13.21], [0.0, 0.0, 13.21], [0.0, 0.0, 16.18], [2.1, 2.1, 16.18], [2.1, 2.1, 19.15], [0.0, 0.0, 19.15], [0.0, 0.0, 22.12], [-2.1, 6.3, 22.12], [-2.07, 6.15, 24.98], [0.03, 0.05, 24.95], [0.58, 6.91, 27.91], [-2.04, 5.21, 28.68], [-2.1, 2.1, 7.28], [0.01, 4.21, 7.32], [0.0, 4.2, 10.1], [-2.1, 2.1, 10.05], [-2.1, 2.1, 13.21], [0.0, 4.2, 13.21], [0.0, 4.2, 16.18], [-2.1, 2.1, 16.18], [2.1, 6.3, 19.15], [0.0, 4.2, 19.15], [0.0, 4.2, 22.12], [-2.1, 2.1, 22.12], [-1.97, 2.09, 24.98], [-0.05, 4.19, 25.0], [1.62, 3.83, 27.75], [-0.81, 1.9, 28.72], [-2.37, 5.2, 43.17], [0.99, 2.68, 41.3], [-2.37, 5.2, 39.43], [0.99, 2.68, 37.57], [-2.37, 5.2, 35.7], [1.0, 2.7, 33.84], [-2.38, 5.2, 32.01], [0.99, 2.63, 30.1], [0.15, 4.36, 43.17], [-0.69, 6.05, 41.3], [0.15, 4.36, 39.43], [-0.69, 6.05, 37.57], [0.15, 4.36, 35.7], [-0.69, 6.06, 33.84], [0.15, 4.35, 31.97], [-0.65, 6.05, 30.18], [0.99, 6.89, 43.17], [0.15, 0.16, 41.3], [0.99, 6.89, 39.43], [0.15, 0.16, 37.57], [0.99, 6.89, 35.7], [0.15, 0.14, 33.85], [0.99, 6.9, 31.96], [0.16, 0.21, 30.07], [-0.69, 1.84, 43.17], [-1.53, 3.52, 41.3], [-0.69, 1.84, 39.43], [-1.53, 3.52, 37.57], [-0.69, 1.84, 35.7], [-1.53, 3.52, 33.85], [-0.7, 1.84, 32.02], [-1.55, 3.52, 30.14], [2.67, 3.52, 43.17], [1.83, 5.2, 41.3], [2.67, 3.52, 39.43], [1.83, 5.2, 37.57], [2.67, 3.52, 35.7], [1.82, 5.2, 33.84], [2.67, 3.53, 31.93], [1.78, 5.2, 30.15]], "largest_force_eV_per_A": 0.067}, "notes_on_the_results": {"warnings": ["Spin–orbit coupling may close or invert PbS's gap, so its edges may be out by a few tenths of an eV.", "The joined cell has rearranged, moving an atom of Pb in PbS by 1.7 Å, and another search could end elsewhere.", "The comparison with measurements had no search of the whole zone, and took every spin–orbit shift from r²SCAN, so it doesn't test how the edges of PbS are found here."], "why_null": "Values of electron_barrier_eV, hole_barrier_eV, interface_dipole_eV and other_endings that aren't known to be sound are left out."}, "run_times": ["structure search with the learned potential PET-MAD and D3 (72 atoms): 91 s on 16 vCPUs (Intel Xeon).", "r²SCAN+rVV10 potentials and edges of a bulk crystal in our DFT code (2 atoms): 5 s on 16 vCPUs (AMD EPYC).", "HSE06 band edges of a bulk crystal in our DFT code (2 atoms): 8 s on 16 vCPUs (AMD EPYC).", "r²SCAN+rVV10 relaxation of a slab in our DFT code, 5 runs (32 to 72 atoms): 35 to 835 s each on 16 vCPUs (AMD EPYC, Intel Xeon).", "r²SCAN+rVV10 single point of a slab in our DFT code, 2 runs (72 atoms): 440 to 458 s each on 60 vCPUs (AMD EPYC).", "r²SCAN+rVV10 single point of a slab in our DFT code, 3 runs (32 to 40 atoms): 21 to 58 s each on 16 vCPUs (AMD EPYC).", "HSE06 band edges of PbS, at listed points and over the zone, in our DFT code (2 atoms): 9 s on 16 vCPUs (AMD EPYC).", "HSE06 band edges of PbS over the zone, without and with spin–orbit coupling, each started from r²SCAN, in our DFT code (2 atoms): 54 s on 16 vCPUs (Intel Xeon)."]}